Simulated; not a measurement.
{"formula": "Cs2NaCmF6", "space_group": "Fm-3m", "property": "magnetic ground state among collinear orders", "method": {"name": "r²SCAN", "program": "dft", "known_error": "On compounds of Ce, Yb and the actinides in our tests, it told rightly whether a magnet has a net moment or is an antiferromagnet in 29 of 41, and gave moments to 30 of 43 that have no magnetic order."}, "notes": ["The moments are spins alone, and a site's is that within a sphere whose radius is about 0.4 of its atom's shortest bond.", "The values with spin–orbit coupling rest on a further run, with no atom moved and the spins started along c. All the others leave it out.", "Nearly all the compounds of Cm from which the hull is built are copies of like elements' compounds, so a missing competing phase is likelier than usual.", "The gap of a halide in r²SCAN is typically 25 to 35% too narrow, by our tests.", "With spin–orbit coupling a gap in r²SCAN is usually too narrow, so it needn't be nearer the real one than the gap without."], "caution": "Some of these results are doubtful; see the notes after them.", "structure": {"cell": {"a": 9.166}, "sites": [["Cs", "8c", 0.25, 0.25, 0.25], ["Na", "4a", 0, 0, 0], ["Cm", "4b", 0.5, 0.5, 0.5], ["F", "24e", 0.2522, 0, 0]], "relaxed_in": "r²SCAN", "starting_structure": "a guess, made by putting other elements into another crystal's structure, with its cell estimated from like compounds, by learned potentials and a fit to DFT's volumes"}, "values": {"magnetic_order": "ferromagnetic", "kind_of_order_is_decided_in_this_method": false, "net_moment_μB_per_formula_unit": 7.0, "magnetisation_T": 0.42, "site_moments_μB": {"Cm": 6.35}, "with_spin_orbit": {"sizes_of_spin_moments_μB": {"Cm": 6.17}, "net_spin_moment_μB_per_formula_unit": 6.83}, "without_it_on_the_same_k_points": {"sizes_of_spin_moments_μB": {"Cm": 6.35}, "net_spin_moment_μB_per_formula_unit": 7.0}, "list_of_orders": [{"order": "spins opposed in 2/3 of the Cm–Cm pairs at 6.48 Å", "energy_meV_per_magnetic_atom": -0.2}, {"order": "spins opposed in half of the Cm–Cm pairs at 6.48 Å", "energy_meV_per_magnetic_atom": -0.1}, {"order": "parallel spins", "energy_meV_per_magnetic_atom": 0}]}, "ground_state": {"method": "r²SCAN", "program": "dft", "energy_above_hull_meV_per_atom": 7}, "notes_on_the_results": {"notes": ["By their coarse meshes of k-points, the list's energies can be several meV off.", "The lowest orders that were compared lie within 1 meV per magnetic atom of each other, so in this method the crystal would order only below about 10 K, if at all, unless other pairs of spins couple more strongly.", "The magnetic order is undecided, since the lowest states are too close to rank with confidence. One of them has opposed spins and no net moment, and the values are for another.", "No state is clearly lower than this one, of those found from three collinear starts. The list's distances and energies, per Cm, are from rougher runs with fewer k-points, on the structure relaxed from parallel spins. With the full k-points, and relaxed only where that promised a gain, the best other state lies 0.1 meV per Cm lower. That is so slight that parallel spins are shown by convention."]}}